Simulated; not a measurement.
{"material": "R-3m MgAl₂Se₄(0001) on P2₁/c BaO₂H₂(001)", "family": "junctions of semiconductors and insulators", "design": {"substrate": "BaO2H2", "film": "MgAl2Se4", "fit": 1}, "method": "One abrupt interface between two stoichiometric slabs in vacuum, at 0 K, with the film strained to the substrate. Indices are on the axes of each space group's standard setting. Each crystal was relaxed beforehand in r²SCAN+rVV10 in VASP. The learned potential PET-MAD ranked its faces and endings, and with D3 chose the arrangement, and but for magnetic metals and some other magnets set the film's thinning and inner displacements and each slab's far face, which DFT holds as they are. r²SCAN+rVV10 in our DFT code (PAW, 480 eV, dipole correction) relaxed up to 6 Å on each side of the interface, and the same atoms of each slab alone, for up to three pairs of endings. The values are those of the pair with the highest work of separation less the cost of its two cuts, which is the potential's less what the bare slabs gain in DFT. Band edges are those of the unstrained bulk crystals in HSE06, plus any spin–orbit shift from r²SCAN in VASP, lined up by the atoms' potentials in each slab's middle, and followed to the interface along any field there.", "check_against_measurements": {"summary": "The valence offsets were compared with published measurements on 103 pairs, whatever face was measured, and the conduction offsets on 40, many of them derived from measured gaps. They were 0.91 and 0.93 eV off (root mean square). Half of the valence offsets were within 0.38 eV, but 19 missed by over 1 eV, and the worst by 3.9 eV. Sorted afterwards, those with a face that is said to be made neutral by a partly filled plane, or with a warning of a field, did no better than predicting no change, and those with a gap of over 6 eV were about 1.2 eV off. The work and the dipole are unchecked. About a fifth of the library was added after this comparison: most of its magnets, ordered alloys and semimetals, every crystal of over 24 atoms, and those with Pr, Nd or a noble gas.", "properties": {"valence offset": {"bar": "missed, with a mean error in a change of 0.92 eV, against a bar of 0.35 and 1.76 for predicting no change", "least_change_taken_as_resolved": "0.95 eV"}, "conduction offset": {"bar": "missed, with a mean error in a change of 0.70 eV, against a bar of 0.35 and 1.42 for predicting no change", "least_change_taken_as_resolved": "0.95 eV"}}}, "known_limit": "Our DFT code often warns that a k-mesh, which is shifted off Γ, lacks the crystal's symmetry. For 107 bulk crystals with that warning, the HSE06 gaps were within 0.1 eV of VASP's. Its effect on the slabs is untested.", "warnings": ["Only those faces of BaO₂H₂ that have small cells were tried, so it may have one of lower energy.", "Nothing tests how far the two crystals would react in time, or whether this interface could be grown. Other faces, endings or oxygen contents can give very different values."], "caution": "Some of these results are doubtful; see the notes after them.", "substrate": {"formula": "BaO2H2", "space_group": "P2_1/c", "lattice_lengths_A": [6.698, 7.79, 10.963], "face": "(001)", "cells_in_the_ending": 1, "outer_planes_before_relaxing": "BaO, BaO₂H₃ at 0.7 Å, O at 0.9 Å, H at 1.5 Å", "on_the_relaxed_bare_face": "each element's outermost atom lies at a depth of 0.0 Å for H, 0.4 Å for Ba and 0.5 Å for O", "hse06_gap_eV": 6.48, "r2scan_rvv10_gap_without_spin_orbit_coupling_eV": 5.38, "spin_orbit_coupling_included": true, "bare_ionisation_energy_eV": 5.7, "bare_electron_affinity_eV": -0.77}, "film": {"formula": "MgAl2Se4", "space_group": "R-3m", "lattice_lengths_A": [3.874, 3.874, 38.571], "face": "(0001)", "cells_in_the_ending": 1, "outer_planes_before_relaxing": "Se, Al at 1.1 Å", "on_the_relaxed_bare_face": "each element's outermost atom lies at a depth of 0.0 Å for Se, 1.1 Å for Al and 4.8 Å for Mg", "note": "The lattice lengths are the unstrained crystal's, and the bare levels the strained film's.", "hse06_gap_eV": 1.96, "r2scan_rvv10_gap_without_spin_orbit_coupling_eV": 1.75, "spin_orbit_coupling_included": true, "bare_ionisation_energy_eV": 5.39, "bare_electron_affinity_eV": 3.43}, "fit": "4 cells of MgAl₂Se₄(0001) on 1 of BaO₂H₂(001), with [10-10] along [100], in 52.2 Å² and 136 atoms; the film is strained by +0.5% and −0.2% in the plane and +0.3% along its normal", "values": {"valence_offset_eV": 0.64, "conduction_offset_eV": -3.88, "work_of_separation_J_per_m2": 0.25, "shortest_distance_across_A": 3.19, "interface_dipole_eV": 0.32, "alignment": "straddling (type I), with the lower conduction edge in MgAl₂Se₄ and the higher valence edge in MgAl₂Se₄"}, "standard_errors": {}, "definitions": {"valence_offset_eV": "The film's valence edge less the substrate's.", "conduction_offset_eV": "The film's conduction edge less the substrate's.", "work_of_separation_J_per_m2": "The energy to part the interface into two relaxed slabs, with the film still strained.", "shortest_distance_across_A": "The shortest distance between an atom of the substrate and one of the film.", "interface_dipole_eV": "How far joining raises the film's levels against the substrate's, from where a common vacuum level puts them."}, "search": ["the learned potential PET-MAD, with D3's dispersion, relaxed 32 placings, and has a work of separation of 0.28 J/m² for this one", "BaO₂H₂ ends, before relaxing and in one cell of its face, in BaO, BaO₂H₃ at 0.7 Å, O at 0.9 Å, H at 1.5 Å", "MgAl₂Se₄ ends, before relaxing and in one cell of its face, in Se, Al at 1.1 Å"], "other_endings": [], "bonding": "shortest distance across 3.19 Å (Se–H, the film's atom first); contacts within 1.17 times their covalent radii and 0.7 Å of both atoms' shortest: Se–Ba 7.7 per nm² at 3.52–3.90 Å", "structure": {"cell_A": [[6.698, 0.0, 0.0], [0.0, 7.79, 0.0], [0.0, 0.0, 56.0]], "symbols": "Ba O H O H O Ba H O H H O H Ba O H O H O Ba Ba O H O H O Ba H O H H O H Ba O H O H O Ba Ba O H O H O Ba H O H H O H Ba O H O H O Ba Ba O H O H O Ba H O H H O H Ba O H O H O Ba Se Al Se Mg Se Al Se Se Al Se Mg Se Al Se Se Al Se Mg Se Al Se Se Al Se Mg Se Al Se Se Al Se Mg Se Al Se Se Al Se Mg Se Al Se Se Al Se Mg Se Al Se Se Al Se Mg Se Al Se", "substrate_atoms": 80, "positions_from_the_learned_potential_A": [[0.3, 3.86, 6.9], [5.08, 5.3, 7.36], [2.41, 5.72, 7.17], [2.83, 3.45, 7.17], [3.63, 4.01, 7.07], [1.81, 6.32, 7.63], [3.43, 0.97, 7.53], [4.5, 5.84, 7.91], [5.99, 1.44, 7.46], [0.14, 1.23, 7.89], [3.02, 6.61, 8.81], [3.84, 6.79, 9.33], [5.29, 2.0, 9.23], [6.56, 6.75, 9.4], [1.49, 1.17, 9.38], [6.12, 3.7, 9.54], [0.35, 3.96, 9.57], [1.09, 2.04, 9.48], [4.64, 2.25, 9.92], [2.96, 4.28, 10.07], [3.24, 0.4, 11.45], [1.5, 6.21, 11.61], [5.09, 6.04, 11.96], [5.85, 0.05, 11.96], [0.06, 7.48, 11.99], [4.71, 5.15, 12.09], [6.33, 2.77, 12.1], [0.91, 5.74, 12.22], [2.3, 2.83, 12.31], [3.12, 2.74, 12.86], [6.0, 5.05, 13.29], [0.12, 4.96, 13.84], [1.51, 2.05, 13.93], [2.79, 5.03, 14.05], [4.41, 2.64, 14.06], [2.36, 0.31, 14.16], [3.27, 7.74, 14.18], [4.03, 1.75, 14.19], [0.91, 1.57, 14.53], [5.88, 7.4, 14.75], [6.19, 3.5, 16.02], [4.46, 5.47, 16.24], [1.34, 5.64, 16.58], [2.09, 3.85, 16.59], [3.0, 4.21, 16.61], [0.96, 6.54, 16.71], [2.58, 1.13, 16.72], [3.85, 5.94, 16.84], [5.25, 1.07, 16.93], [6.06, 1.15, 17.48], [2.25, 6.64, 17.91], [3.06, 6.72, 18.46], [4.46, 1.85, 18.55], [5.73, 6.66, 18.67], [0.66, 1.25, 18.68], [5.31, 3.58, 18.78], [6.22, 3.94, 18.81], [0.28, 2.15, 18.81], [3.84, 2.32, 19.13], [2.13, 4.31, 19.36], [2.4, 0.4, 20.75], [0.71, 6.19, 20.81], [4.28, 5.91, 21.28], [5.01, 0.02, 21.12], [5.95, 7.55, 21.16], [3.88, 5.04, 21.44], [5.52, 2.8, 21.39], [0.13, 5.84, 21.51], [1.49, 2.93, 21.46], [2.31, 2.71, 21.97], [5.27, 5.01, 22.84], [6.13, 5.19, 23.25], [0.86, 1.93, 22.96], [1.98, 4.83, 23.32], [3.51, 2.35, 23.03], [1.74, 0.07, 23.68], [2.55, 7.33, 23.57], [3.03, 1.72, 23.57], [0.26, 1.3, 23.39], [5.1, 7.58, 23.78], [5.08, 3.42, 49.1], [6.2, 1.47, 48.04], [6.17, 1.48, 45.76], [5.06, 3.43, 44.32], [0.6, 3.43, 42.89], [3.94, 1.48, 40.6], [5.05, 3.43, 39.55], [0.6, 3.43, 36.2], [5.07, 3.43, 35.15], [5.05, 3.43, 32.86], [3.94, 1.48, 31.43], [6.18, 1.48, 29.99], [6.17, 1.47, 27.71], [3.93, 1.47, 26.67], [5.08, 7.32, 49.1], [6.2, 5.37, 48.04], [6.17, 5.38, 45.76], [5.06, 7.33, 44.32], [0.6, 7.33, 42.89], [3.94, 5.38, 40.6], [5.05, 7.33, 39.55], [0.6, 7.33, 36.2], [5.07, 7.33, 35.15], [5.05, 7.32, 32.86], [3.94, 5.38, 31.43], [6.18, 5.37, 29.99], [6.18, 5.35, 27.71], [3.93, 5.37, 26.65], [1.73, 5.37, 49.1], [2.85, 3.42, 48.04], [2.82, 3.43, 45.76], [1.71, 5.38, 44.32], [3.95, 5.38, 42.89], [0.59, 3.43, 40.6], [1.7, 5.38, 39.55], [3.95, 5.38, 36.2], [1.72, 5.38, 35.15], [1.7, 5.38, 32.86], [0.59, 3.43, 31.43], [2.83, 3.43, 29.99], [2.8, 3.42, 27.72], [0.58, 3.42, 26.63], [1.73, 1.47, 49.1], [2.85, 7.32, 48.04], [2.82, 7.32, 45.76], [1.71, 1.48, 44.32], [3.95, 1.48, 42.89], [0.59, 7.33, 40.6], [1.7, 1.48, 39.55], [3.95, 1.48, 36.2], [1.72, 1.48, 35.15], [1.7, 1.48, 32.86], [0.59, 7.33, 31.43], [2.83, 7.32, 29.99], [2.81, 7.32, 27.71], [0.57, 7.3, 26.66]], "relaxed_positions_A": [[0.3, 3.86, 6.9], [5.08, 5.3, 7.36], [2.41, 5.72, 7.17], [2.83, 3.45, 7.17], [3.63, 4.01, 7.07], [1.81, 6.32, 7.63], [3.43, 0.97, 7.53], [4.5, 5.84, 7.91], [5.99, 1.44, 7.46], [0.14, 1.23, 7.89], [3.02, 6.61, 8.81], [3.84, 6.79, 9.33], [5.29, 2.0, 9.23], [6.56, 6.75, 9.4], [1.49, 1.17, 9.38], [6.12, 3.7, 9.54], [0.35, 3.96, 9.57], [1.09, 2.04, 9.48], [4.64, 2.25, 9.92], [2.96, 4.28, 10.07], [3.24, 0.4, 11.45], [1.5, 6.21, 11.61], [5.09, 6.04, 11.96], [5.85, 0.05, 11.96], [0.06, 7.48, 11.99], [4.71, 5.15, 12.09], [6.33, 2.77, 12.1], [0.91, 5.74, 12.22], [2.3, 2.83, 12.31], [3.12, 2.74, 12.86], [6.0, 5.05, 13.29], [0.12, 4.96, 13.84], [1.51, 2.05, 13.93], [2.79, 5.03, 14.05], [4.41, 2.64, 14.06], [2.36, 0.31, 14.16], [3.27, 7.74, 14.18], [4.03, 1.75, 14.19], [0.91, 1.57, 14.53], [5.88, 7.4, 14.75], [6.19, 3.5, 16.02], [4.46, 5.47, 16.24], [1.34, 5.64, 16.58], [2.09, 3.85, 16.59], [3.0, 4.21, 16.61], [0.96, 6.54, 16.71], [2.58, 1.13, 16.72], [3.85, 5.94, 16.84], [5.25, 1.07, 16.93], [6.06, 1.15, 17.48], [2.25, 6.64, 17.91], [3.06, 6.72, 18.46], [4.46, 1.85, 18.55], [5.73, 6.66, 18.67], [0.66, 1.25, 18.68], [5.31, 3.58, 18.78], [6.22, 3.94, 18.81], [0.28, 2.15, 18.81], [3.86, 2.31, 19.17], [2.13, 4.3, 19.32], [2.4, 0.4, 20.7], [0.73, 6.17, 20.87], [4.29, 5.93, 21.26], [5.04, 0.03, 21.14], [5.97, 7.5, 21.16], [3.89, 5.07, 21.42], [5.53, 2.83, 21.38], [0.1, 5.83, 21.54], [1.5, 2.91, 21.45], [2.33, 2.7, 21.97], [5.24, 5.05, 22.84], [6.1, 5.2, 23.27], [0.87, 1.94, 22.99], [1.97, 4.86, 23.24], [3.55, 2.35, 23.08], [1.72, 0.1, 23.71], [2.54, 7.35, 23.66], [3.0, 1.72, 23.57], [0.3, 1.33, 23.48], [5.08, 7.63, 23.75], [5.08, 3.4, 49.05], [6.19, 1.46, 48.0], [6.16, 1.46, 45.71], [5.05, 3.41, 44.28], [0.59, 3.41, 42.85], [3.93, 1.47, 40.56], [5.05, 3.41, 39.51], [0.6, 3.42, 36.16], [5.06, 3.41, 35.11], [5.05, 3.41, 32.82], [3.94, 1.47, 31.39], [6.18, 1.47, 29.95], [6.17, 1.47, 27.67], [3.92, 1.48, 26.64], [5.08, 7.3, 49.05], [6.19, 5.35, 48.0], [6.16, 5.36, 45.71], [5.05, 7.31, 44.28], [0.59, 7.31, 42.85], [3.93, 5.36, 40.56], [5.05, 7.31, 39.51], [0.6, 7.31, 36.16], [5.06, 7.31, 35.11], [5.05, 7.31, 32.82], [3.94, 5.36, 31.39], [6.17, 5.36, 29.96], [6.18, 5.35, 27.67], [3.93, 5.35, 26.61], [1.73, 5.35, 49.05], [2.84, 3.4, 48.0], [2.82, 3.41, 45.71], [1.7, 5.36, 44.28], [3.94, 5.36, 42.85], [0.58, 3.41, 40.56], [1.7, 5.36, 39.51], [3.95, 5.36, 36.16], [1.71, 5.36, 35.11], [1.7, 5.36, 32.82], [0.59, 3.41, 31.39], [2.83, 3.41, 29.96], [2.79, 3.42, 27.68], [0.58, 3.41, 26.59], [1.73, 1.46, 49.05], [2.84, 7.3, 48.0], [2.82, 7.31, 45.71], [1.7, 1.47, 44.28], [3.94, 1.47, 42.85], [0.58, 7.31, 40.56], [1.7, 1.47, 39.51], [3.95, 1.47, 36.16], [1.71, 1.47, 35.11], [1.7, 1.46, 32.82], [0.59, 7.31, 31.39], [2.82, 7.31, 29.95], [2.81, 7.31, 27.66], [0.57, 7.3, 26.62]], "largest_force_eV_per_A": 0.063}, "notes_on_the_results": {"warnings": ["Alone, the slab of BaO₂H₂ has rearranged, moving an atom of H by 1.9 Å. Its bare levels are that slab's, and the work is measured against it."]}, "run_times": ["structure search with the learned potential PET-MAD and D3 (136 atoms): 300 s on 16 vCPUs (AMD EPYC).", "r²SCAN+rVV10 potentials and edges of a bulk crystal in our DFT code, 2 runs (7 to 40 atoms): 10 to 20 s each on 16 vCPUs (AMD EPYC).", "HSE06 band edges of a bulk crystal in our DFT code (40 atoms): 34 s on 60 vCPUs (Intel Xeon).", "HSE06 band edges of a bulk crystal in our DFT code (7 atoms): 10 s on 16 vCPUs (AMD EPYC).", "r²SCAN+rVV10 relaxation of a slab in our DFT code, 3 runs (56 to 136 atoms): 54 to 388 s each on 16 vCPUs (Intel Xeon).", "r²SCAN+rVV10 single point of a slab in our DFT code, 3 runs (56 to 136 atoms): 47 to 191 s each on 16 vCPUs (Intel Xeon)."]}